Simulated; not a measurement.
{"material": "amorphous Si₆₀Ta₂₆Y₁₄ oxynitride with 12% N", "family": "silicate, aluminate and oxynitride glasses", "design": {"Al": 0, "Mg": 0, "Sr": 0, "La": 0, "Y": 14, "Sc": 0, "Ta": 26, "Ti": 0, "nitrogen": 12}, "nominal_atomic_percent": {"Si": 20.39, "Ta": 8.83, "Y": 4.76, "O": 58.1, "N": 7.92}, "method": "One small cell of this glass, which a learned potential quenched from the melt. r²SCAN in the DFT code relaxed the atoms without spin, in a cell whose volume the potential had set, and HSE06 was run on the result. A gap lies between a cell's highest filled and lowest empty levels at Γ, so tail and defect states count. The formation energy is from the elements' crystals and O₂ and N₂ molecules, with no correction. The quench is many orders of magnitude faster than any real melt's, and the glass has no hydrogen or pores, so a deposited film may be denser or lighter. This composition may crystallise, unmix or lose nitrogen when it is really melted.", "check_against_measurements": "None of these values has been checked against measurements.", "atoms_in_the_cell": {"N": 6, "O": 45, "Si": 16, "Ta": 7, "Y": 3}, "shows_crystalline_order": false, "formation_energy_ev_per_atom": -2.719, "r2scan_gap_ev": 3.072, "hse06_gap_ev": 4.08, "relaxation": {"converged": true, "steps": 8, "energy_change_ev": -0.252, "largest_force_left_ev_per_angstrom": 0.042}, "structure_from_the_learned_potential": {"cubic_cell_side_angstrom": 10.388, "positions_angstrom": {"N": [[8.045, 5.566, 3.383], [7.93, 2.558, 3.338], [0.805, 8.991, 1.154], [1.937, 6.179, 0.732], [2.978, 10.248, 0.207], [9.44, 4.947, 8.885]], "O": [[3.627, 4.016, 1.811], [3.081, 9.434, 7.726], [7.04, 8.951, 9.508], [1.644, 8.482, 5.692], [10.136, 0.027, 3.381], [5.254, 1.782, 2.523], [5.346, 6.376, 2.662], [5.957, 5.053, 4.872], [1.686, 2.546, 3.707], [8.615, 10.315, 7.605], [10.208, 6.984, 2.448], [3.846, 1.748, 8.127], [7.136, 6.07, 10.011], [0.551, 7.106, 7.752], [1.939, 2.438, 9.463], [8.395, 7.268, 7.908], [1.957, 3.274, 6.851], [6.609, 7.674, 4.547], [9.924, 7.154, 10.171], [0.685, 0.303, 8.334], [6.447, 10.303, 4.804], [6.088, 5.83, 7.354], [0.275, 1.645, 1.309], [2.376, 10.329, 2.952], [9.483, 2.393, 7.733], [3.733, 4.291, 8.636], [0.15, 4.538, 3.276], [4.295, 8.781, 5.359], [8.651, 4.207, 1.078], [0.034, 0.896, 5.814], [7.452, 3.576, 9.047], [2.668, 0.456, 5.551], [7.855, 10.331, 2.126], [8.84, 0.31, 10.158], [3.309, 8.146, 2.018], [4.695, 7.27, 9.147], [6.585, 1.012, 8.751], [8.068, 4.283, 6.485], [5.735, 3.281, 6.888], [0.03, 6.354, 5.101], [6.263, 4.122, 1.965], [6.265, 8.63, 6.995], [5.148, 2.747, 0.07], [2.327, 6.049, 6.476], [2.694, 5.803, 3.703]], "Si": [[9.64, 6.65, 8.662], [9.732, 5.919, 3.563], [0.595, 7.279, 1.024], [1.094, 7.05, 6.189], [2.988, 9.372, 6.098], [5.934, 8.858, 5.448], [2.746, 3.105, 8.207], [9.911, 0.863, 7.328], [7.783, 10.276, 9.016], [6.449, 4.653, 6.348], [6.489, 6.224, 3.832], [5.016, 3.157, 1.646], [8.122, 4.827, 10.059], [8.723, 3.773, 7.873], [7.797, 4.034, 2.531], [2.426, 9.46, 1.58]], "Ta": [[6.469, 7.372, 8.518], [6.888, 1.032, 3.27], [1.264, 0.819, 4.262], [9.794, 0.049, 1.45], [5.6, 2.553, 8.655], [2.473, 0.461, 8.968], [3.475, 6.25, 2.153]], "Y": [[1.289, 3.504, 1.624], [2.919, 6.316, 8.744], [1.694, 4.382, 5.013]]}}, "structure_relaxed_by_dft": {"cubic_cell_side_angstrom": 10.388, "positions_angstrom": {"N": [[8.047, 5.552, 3.401], [7.857, 2.562, 3.409], [0.793, 9.007, 1.157], [1.907, 6.179, 0.73], [2.995, 10.226, 0.135], [9.452, 4.941, 8.928]], "O": [[3.639, 4.04, 1.776], [3.108, 9.371, 7.693], [7.063, 8.943, 9.493], [1.613, 8.464, 5.678], [10.179, 0.011, 3.385], [5.266, 1.79, 2.463], [5.321, 6.373, 2.726], [5.974, 5.055, 4.916], [1.698, 2.563, 3.685], [8.66, 10.307, 7.583], [10.163, 6.989, 2.435], [3.88, 1.807, 8.121], [7.118, 6.032, 10.035], [0.534, 7.099, 7.746], [1.955, 2.44, 9.477], [8.347, 7.213, 7.921], [1.951, 3.241, 6.843], [6.641, 7.66, 4.582], [9.89, 7.18, 10.166], [0.718, 0.296, 8.311], [6.41, 10.282, 4.834], [6.042, 5.831, 7.402], [0.282, 1.655, 1.302], [2.397, 0.041, 2.859], [9.516, 2.397, 7.744], [3.627, 4.385, 8.661], [0.157, 4.531, 3.246], [4.279, 8.718, 5.317], [8.643, 4.167, 1.101], [0.073, 0.973, 5.799], [7.464, 3.548, 9.056], [2.667, 0.409, 5.512], [7.864, 0.001, 2.134], [8.873, 0.283, 10.151], [3.296, 8.165, 2.002], [4.695, 7.253, 9.32], [6.619, 0.971, 8.729], [8.094, 4.334, 6.536], [5.806, 3.274, 6.92], [0.029, 6.312, 5.083], [6.269, 4.148, 1.965], [6.171, 8.575, 7.029], [5.198, 2.8, 0.047], [2.3, 6.027, 6.454], [2.628, 5.848, 3.637]], "Si": [[9.617, 6.654, 8.66], [9.736, 5.906, 3.542], [0.567, 7.284, 1.018], [1.069, 7.03, 6.176], [2.982, 9.321, 6.064], [5.917, 8.835, 5.463], [2.72, 3.143, 8.223], [9.955, 0.874, 7.313], [7.845, 10.24, 8.999], [6.476, 4.678, 6.401], [6.489, 6.218, 3.86], [5.029, 3.185, 1.625], [8.113, 4.801, 10.079], [8.747, 3.768, 7.906], [7.788, 4.021, 2.56], [2.42, 9.483, 1.547]], "Ta": [[6.43, 7.364, 8.57], [6.849, 1.024, 3.287], [1.281, 0.826, 4.233], [9.789, 0.074, 1.475], [5.651, 2.502, 8.655], [2.513, 0.452, 8.905], [3.47, 6.289, 2.134]], "Y": [[1.327, 3.527, 1.545], [2.899, 6.396, 8.756], [1.697, 4.37, 5.017]]}}, "run_times": ["a learned potential's quench at 7 K/ps in LAMMPS, 4 melts to a run, 4 runs (400 to 401 atoms): 3,691 to 4,329 s each on 4 vCPUs (AMD EPYC).", "a learned potential's quench of 6 small cells in LAMMPS (82 atoms): 302 s on 4 vCPUs (AMD EPYC).", "r²SCAN relaxation, 6 runs (77 to 82 atoms): 64 to 81 s each on 16 vCPUs (Intel Xeon).", "r²SCAN single point, 6 runs (77 to 82 atoms): 7 to 13 s each on 16 vCPUs (Intel Xeon).", "HSE06 single point, 6 runs (77 to 82 atoms): 19 to 30 s each on 16 vCPUs (Intel Xeon)."]}